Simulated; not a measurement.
{"formula": "V5B2Sb", "space_group": "I4/mcm", "property": "Bader charges", "method": {"name": "r²SCAN, with Bader's analysis of the density", "program": "our DFT code", "known_error": "In our tests on over 100 crystals, our DFT code's and VASP's mean charges of an element differed by 0.01 e in the median, and by about 0.3 e at most, in perchlorates, where our DFT code's match a calculation with all the electrons."}, "notes": ["Sites are numbered by element in the order of the structure's list, and are given only where an element's atoms differ by 0.05 e or more.", "A Bader charge is not an oxidation state: in a salt it's usually smaller, and in an alloy it also counts how the atoms share the space.", "Our own script averages the atoms' charges, and gives any maximum of the density on a bond between two like atoms of a non-metal or metalloid to those atoms.", "Electrons between the atoms, as in an electride, count as an atom's unless the density has a maximum there.", "The values leave out spin–orbit coupling."], "caution": "The crystal's structure or ground state is in some doubt; see the notes after the results.", "values": {"mean_charges_e": {"V": 0.87, "B": -1.43, "Sb": -1.49}, "charges_of_unlike_sites_e": {"V1": 0.79, "V2": 0.89}, "mean_basin_volumes_Å3": {"V": 10.6, "B": 10.9, "Sb": 23.6}}, "structure": {"cell": {"a": 5.887, "c": 11.356}, "sites": [["V", "4c", 0, 0, 0], ["V", "16l", 0.1667, 0.6667, 0.1254], ["B", "8h", 0.3823, 0.8823, 0], ["Sb", "4a", 0, 0, 0.25]], "relaxed_in": "r²SCAN", "starting_structure": "a guess, made by putting other elements into a known structure and scaling its cell"}, "ground_state": {"method": "r²SCAN", "program": "our DFT code", "energy_above_hull_meV_per_atom": 93, "magnetic_order": "antiferromagnetic", "kind_of_order_is_decided_in_this_method": false}, "notes_on_the_results": {"notes": ["The remaining notes are on the crystal's structure and ground state.", "The magnetic order is undecided, since the lowest states are too close to rank with confidence. DFT often gives a metal weak moments that the real one lacks, so this one's may not be real."]}, "run_times": {"this_property": ["Our DFT code, r²SCAN single point with Bader charges (32 atoms, 216 k-points, spin-polarised): 73 s on 16 vCPUs (AMD EPYC)."]}}